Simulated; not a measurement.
{"film": "amorphous In–Mg oxide (In:Mg = 5:1)", "defect": "an oxygen vacancy", "series": "Oxygen vacancies in amorphous In–Mg oxide (In:Mg = 5:1), from site to site", "method": "Plane-wave PAW DFT in our DFT code, at the one k-point (¼, ¼, ¼) and at the film's own fixed lattice. r²SCAN found the structures, with the middle of a smooth cutoff at 330 eV in the searches and then at 540 eV. HSE06, DD-PBE0 and HISS are single points at those structures, at 510 eV. DD-PBE0 has 1/ε∞ = 0.254 of exact exchange, by the film's calculated ε∞, and HISS is a double range-separated hybrid. An even number of electrons was relaxed without spin, and then tested for a lower magnetic state in r²SCAN, but in the hybrids only at saddles with a narrow gap. \"HSE06, relaxed\" is no single point, but has each structure converged again in HSE06. At each charge DFT relaxed starting structures about the site, and for a full shell that stayed there a learned potential proposed more. The lowest form at the site was taken, which needn't be the lowest in the cell. Where hops were searched, it then settled, step by step, into any lower minimum that it reaches with its electrons kept, either over less than 0.2 eV or, if that minimum is no hop away, by a way no higher than its lowest hop. Values are for the settled form unless they say otherwise. A vacancy lies at that O site of the perfect film which is left over when all O are matched to those by the least movement, so it can move while trapped electrons stay on some of the same metals. An ionised one often settles at another site, and its main level then includes that move. Annealing, which wasn't done, would let an ionised one find lower sites and the glass close up further about it, and so raise its levels. Where no other start held two electrons, some moved metals or an O by 1 to 3 Å to make room for them, and how fast such a form arises is unknown. A hop moves an O or H by over 1.5 Å to another site, or changes what an H is bonded to. It keeps any trapped electrons at every minimum and saddle on its way, and in r²SCAN has a barrier back of at least 0.15 eV. Its barrier is r²SCAN's highest saddle over the start, with no zero-point energy or correction for images. Where it has several, those within 0.1 eV of that one were tested too, and some lower ones, as where its prefactor is large. Its rate adds the waiting time over any of them that lengthens the wait by a quarter or more in some method. An untested one may still be the slowest. A rate is along that one way, and counts no time in any minimum but the start. A hop's end may fall further. A single hop may be undone, so these aren't the activation energies of diffusion. Climbing-image nudged elastic bands (NEBs) ran towards the likeliest neighbouring minima. A saddle was sought at each hump, and any that converged was relaxed down both sides, until saddles, or NEBs with no hump, joined the two ends, or a few rounds had run. The lowest hops found are given, with each sort of end in turn. Rates are from harmonic transition-state theory with quantum modes and no thermal expansion, times Skodje and Truhlar's tunnelling factor for a parabolic barrier. A prefactor is one saddle's rate divided by exp(−barrier/kT), so it includes the zero-point energy, which the barrier leaves out. Every method's rate has r²SCAN's prefactor, in which any other mode within 15 cm⁻¹ of zero counts as 15. The modes are the whole cell's, at the lower cutoff. Structures and charges are r²SCAN's. A metal counts as bonded to O and to H within 2.65 and 2.45 Å for In and 2.65 and 2.45 Å for Mg. A bond to O is broken or made if it passes that by 0.15 Å on both sides. Coordinates are in Å from the O, the vacant site, the H or the middle of two H.", "film's_making": "The film is modelled by 6 cubic and periodic cells of 145 atoms, with no surface and no hydrogen of their own. They're fully oxidised (In at +3, Mg at +2), so no cation dopes them, and they have no carriers. A learned potential cooled each from a melt, at 30 K/ps from 1,900 to 700 K, at no pressure. Its cations began mixed at random, and cells so small can't show whether they would separate. 2 more of this film's cells were dropped for beginning to crystallise. r²SCAN relaxed the cells to zero pressure, though a cube keeps a shear stress, mostly of 1 to 2 GPa, and aged them: it put a vacancy (neutral, and +2) or a proton at each O, or a hydride beside each metal atom, relaxed, undid that and relaxed again, and kept forms that were over 0.04 eV lower with no O–O or metal–metal bond. A wider search can still find lower ones. A sputtered or ALD film isn't made so, and its structure may differ.", "known_errors": "A random sample of defects was repeated, across some tens of amorphous oxides of In or Sn with various other cations. At the same structures, 55 r²SCAN barriers differed in VASP by 0.04 eV (root mean square; 5% of their mean). Against the RPA at the same structures, 227 barriers differed by 14% of their mean in r²SCAN, 8% in HSE06, 7% in DD-PBE0 and 18% in HISS (root mean squares). On average r²SCAN's were 7% lower, and HISS's 7% higher. The following tests are of the same methods in amorphous In–Ga–Zn oxides, and not in this film. At 34 sites r²SCAN's search was repeated with twice the effort and another seed. Of their 50 lowest barriers, 37 stayed within 0.05 eV. The rest moved by a median of 24%, and three several-fold, mostly as the defect began in another form. At the full cutoff and with opposite finite differences, 12 hops' r²SCAN prefactors moved by 0.08 of a decade (root mean square; 20%), but the harmonic approximation itself wasn't tested. Converged again in cells eight times as large, in r²SCAN at the lower cutoff, 61 barriers moved by 0.10 eV (root mean square; 12% of their mean), and most where the defect rearranges the film widely. Nine more had saddles whose filled level lay over r²SCAN's conduction edge or within 0.3 eV of it, and at least four of those ionised. Even with their electrons kept at the defect, the nine fell by 25% on average (17% in HSE06 at those structures), and two by over 75%. ", "lab_check": "Nothing that this method gives for defects in this film has been checked against measurements. Against six measured amorphous oxides with Sn or Mg, HSE06's gaps were on average 31% too narrow, and HISS's and DD-PBE0's 12 and 15% off (root mean squares). What follows is of the same method in oxides of In, Ga and Zn alone. We found no measured barrier or rate that is known to be this defect's, so these values are unchecked. Models of films' anneals and transistors' drift that were built on like calculations have missed their tests against measurements.", "cell": {"atoms": "In50 Mg10 O85", "side_Å": 12.37, "film's_density_g/cm³": 6.47}, "site": "cell 2, site 110 (In3Mg), an O that was chosen at random, apart from its cell's others, but its defect then led to a lower form of the cell, in which it needn't be a typical one", "charges": [{"charge": "+2", "start": {"vacant_O_site_in_the_perfect_film": {"its_metals_(and_how_many_O_each_has)": "In at 2.06 Å (5 O), In at 2.12 Å (5 O), Mg at 2.12 Å (5 O), In at 2.22 Å (6 O)", "Bader_charge_e": -1.33, "electron's_potential_energy_over_the_mean_at_O_eV": 0.08}}, "search": "14 relaxations at neighbouring places, 19 NEBs and 18 saddles", "hops": [{"hop": "the vacancy moves", "saddles_on_the_way": 1, "film's_change": {"furthest_move": "O by 2.53 Å", "move_over_0.5_Å": "7 O", "bonds_broken": "6 In–O and 2 Mg–O", "bonds_made": "4 In–O and 3 Mg–O"}, "saddle": {"its_unstable_mode_moves_most": "O", "moving_O's_metals": "In at 2.05 Å (5 O), In at 2.11 Å (5 O), In at 2.22 Å (6 O)", "atoms_within_3.5_Å_of_the_moving_O_xyz": "O 0.00 0.00 0.00; In 1.91 -0.73 -0.18; In -1.61 1.03 0.90; In -1.27 -1.76 -0.42; O -1.25 -0.51 -2.18; Mg 0.07 1.26 -2.33; O -0.32 2.71 0.75; O 0.17 -2.63 1.08; O 1.55 -0.35 -2.37; O -2.48 -1.01 1.24; O -0.81 0.50 2.82; Mg -0.20 -1.47 2.64; O 2.94 1.08 0.31; In 1.71 2.79 0.60; O -2.59 2.16 -0.58", "imaginary_wavenumber_cm⁻¹": 76}, "end": {"metals_about_the_emptied_site": "In3"}, "end_over_the_start_eV": {"r²SCAN": -0.22, "HSE06": -0.45, "DD-PBE0": -0.46, "HISS": -0.73, "HSE06, relaxed": -0.43}, "barrier_eV": {"r²SCAN": 0.74, "HSE06": 0.59, "DD-PBE0": 0.59, "HISS": 0.42, "HSE06, relaxed": 0.57}, "barrier's_range_across_methods": {"eV": 0.31, "percent_of_their_mean": 54}, "zero-point_change_eV": 0.03, "rates": {"100 °C": {"prefactor_THz": 0.51, "log10_of_the_rate_per_second": {"r²SCAN": 1.7, "HSE06": 3.8, "DD-PBE0": 3.8, "HISS": 6.0, "HSE06, relaxed": 4.0}, "range_in_decades": 4.2}, "250 °C": {"prefactor_THz": 0.61, "log10_of_the_rate_per_second": {"r²SCAN": 4.7, "HSE06": 6.1, "DD-PBE0": 6.1, "HISS": 7.7, "HSE06, relaxed": 6.3}, "range_in_decades": 3.0}, "400 °C": {"prefactor_THz": 0.66, "log10_of_the_rate_per_second": {"r²SCAN": 6.3, "HSE06": 7.4, "DD-PBE0": 7.4, "HISS": 8.6, "HSE06, relaxed": 7.5}, "range_in_decades": 2.3}}}, {"hop": "the vacancy moves", "saddles_on_the_way": 2, "at_the_highest": "a rearrangement on the way", "film's_change": {"furthest_move": "O by 1.93 Å", "move_over_0.5_Å": "4 O and 2 In", "bonds_broken": "6 In–O and 1 Mg–O", "bonds_made": "6 In–O"}, "saddle": {"its_unstable_mode_moves_most": "O", "moving_O's_metals": "In at 2.01 Å (6 O), In at 2.12 Å (6 O), Mg at 2.59 Å (6 O), In at 2.59 Å (6 O)", "atoms_within_3.5_Å_of_the_moving_O_xyz": "O 0.00 0.00 0.00; In -0.84 -1.28 1.30; In 0.71 -0.40 -1.96; O 2.31 0.66 -0.92; Mg 0.75 2.34 -0.80; In 2.28 0.28 1.20; O 0.91 2.11 1.30; O -0.45 1.48 -2.21; In -2.31 0.18 -1.54; O -2.62 -1.25 0.11; In -1.01 1.87 2.36; O -1.24 -1.18 -2.71; O 0.78 -1.74 2.65; O -0.35 -3.25 0.31; O 2.79 -1.75 0.38; O -1.85 -0.16 2.81", "imaginary_wavenumber_cm⁻¹": 132}, "end": {"metals_about_the_emptied_site": "In3Mg"}, "end_over_the_start_eV": {"r²SCAN": 0.41, "HSE06": 0.29, "DD-PBE0": 0.29, "HISS": 0.19, "HSE06, relaxed": 0.3}, "barrier_eV": {"r²SCAN": 0.77, "HSE06": 0.86, "DD-PBE0": 0.87, "HISS": 1.0, "HSE06, relaxed": 0.87}, "barrier's_range_across_methods": {"eV": 0.24, "percent_of_their_mean": 27}, "zero-point_change_eV": -0.05, "other_saddles_that_slow_it": [{"over_r²SCAN's_highest_eV": {"r²SCAN": -0.03, "HSE06": -0.11, "DD-PBE0": -0.12, "HISS": -0.2}, "imaginary_wavenumber_cm⁻¹": 59, "zero-point_change_eV": -0.02, "prefactor_THz": {"100 °C": 8.2, "250 °C": 7.6, "400 °C": 7.4}}], "rates": {"100 °C": {"prefactor_THz": 43.0, "log10_of_the_rate_per_second": {"r²SCAN": 2.8, "HSE06": 1.9, "DD-PBE0": 1.9, "HISS": 0.1, "HSE06, relaxed": 1.8}, "range_in_decades": 2.8}, "250 °C": {"prefactor_THz": 36.0, "log10_of_the_rate_per_second": {"r²SCAN": 5.7, "HSE06": 5.1, "DD-PBE0": 5.1, "HISS": 3.9, "HSE06, relaxed": 5.0}, "range_in_decades": 1.8}, "400 °C": {"prefactor_THz": 33.0, "log10_of_the_rate_per_second": {"r²SCAN": 7.2, "HSE06": 6.9, "DD-PBE0": 6.8, "HISS": 5.9, "HSE06, relaxed": 6.8}, "range_in_decades": 1.3}}, "notes": ["Its rates count the other saddle given too, while the barrier and the prefactor beside them are those of r²SCAN's highest alone. A height over it is from single points at both saddles, as the search left them, with spin tested only at a narrow gap. Relaxed HSE06 takes HSE06's."]}, {"hop": "the vacancy moves", "saddles_on_the_way": 2, "film's_change": {"furthest_move": "O by 3.14 Å", "move_over_0.5_Å": "8 O and 1 In", "bonds_broken": "7 In–O and 1 Mg–O", "bonds_made": "5 In–O and 3 Mg–O"}, "saddle": {"its_unstable_mode_moves_most": "O", "moving_O's_metals": "Mg at 1.95 Å (4 O), In at 2.13 Å (6 O), In at 2.21 Å (6 O), In at 2.64 Å (6 O)", "atoms_within_3.5_Å_of_the_moving_O_xyz": "O 0.00 0.00 0.00; Mg 1.20 1.48 0.41; In 0.46 -1.81 -1.03; In -2.20 0.18 -0.12; In -0.23 0.94 -2.46; O -1.68 -1.57 -1.36; O -1.54 1.99 -1.24; O 0.82 -2.50 0.99; O 1.37 1.97 -1.50; O 1.95 0.82 2.15; Mg 1.92 -1.25 2.08; O 0.37 -1.04 -3.07; O 0.32 3.24 0.75; O -2.76 -1.24 1.60; In -1.03 -2.40 2.25", "imaginary_wavenumber_cm⁻¹": 37}, "end": {"metals_about_the_emptied_site": "In2Mg"}, "end_over_the_start_eV": {"r²SCAN": 0.31, "HSE06": 0.1, "DD-PBE0": 0.09, "HISS": -0.15, "HSE06, relaxed": 0.11}, "barrier_eV": {"r²SCAN": 1.23, "HSE06": 1.08, "DD-PBE0": 1.08, "HISS": 0.93, "HSE06, relaxed": 1.11}, "barrier's_range_across_methods": {"eV": 0.3, "percent_of_their_mean": 28}, "zero-point_change_eV": 0.04, "other_saddles_that_slow_it": [{"over_r²SCAN's_highest_eV": {"r²SCAN": -0.03, "HSE06": 0.04, "DD-PBE0": 0.04, "HISS": 0.09}, "imaginary_wavenumber_cm⁻¹": 80, "zero-point_change_eV": 0.03, "prefactor_THz": {"100 °C": 0.38, "250 °C": 0.44, "400 °C": 0.47}}], "rates": {"100 °C": {"prefactor_THz": 2.0, "log10_of_the_rate_per_second": {"r²SCAN": -4.8, "HSE06": -3.5, "DD-PBE0": -3.5, "HISS": -2.2, "HSE06, relaxed": -3.9}, "range_in_decades": 2.6}, "250 °C": {"prefactor_THz": 2.5, "log10_of_the_rate_per_second": {"r²SCAN": -0.1, "HSE06": 0.9, "DD-PBE0": 0.9, "HISS": 1.8, "HSE06, relaxed": 0.6}, "range_in_decades": 1.9}, "400 °C": {"prefactor_THz": 2.8, "log10_of_the_rate_per_second": {"r²SCAN": 2.6, "HSE06": 3.3, "DD-PBE0": 3.3, "HISS": 4.0, "HSE06, relaxed": 3.0}, "range_in_decades": 1.5}}, "notes": ["Its rates count the other saddle given too, while the barrier and the prefactor beside them are those of r²SCAN's highest alone. A height over it is from single points at both saddles, as the search left them, with spin tested only at a narrow gap. Relaxed HSE06 takes HSE06's."]}]}, {"charge": "0", "start": {"vacant_O_site_in_the_perfect_film": {"its_metals_(and_how_many_O_each_has)": "In at 2.06 Å (5 O), In at 2.12 Å (5 O), Mg at 2.12 Å (5 O), In at 2.22 Å (6 O)", "Bader_charge_e": -1.33, "electron's_potential_energy_over_the_mean_at_O_eV": 0.08}, "trapped_electrons": {"of_the_highest_filled_level": "In with 4 O has 20% (and gains 0.62 e), In with 4 O has 12% (and gains 0.37 e)", "closest_of_those_metals": "In–In at 2.99 Å, against 3.57 in the perfect film"}}, "search": "15 relaxations at neighbouring places, 15 NEBs and 20 saddles", "ionising": "It can give electrons to the conduction band. In r²SCAN the lowest such way found has its top 0.10 eV over the start. That is only an upper bound, and has no rate, since the band lies well over its true edge at this k-point.", "hops": "None with a converged saddle and its electrons trapped all the way was found within about 3.5 eV, which doesn't show that there is none.", "notes": ["The search went on past any minimum in which its electrons stayed on the same two metals, or in the same lone pair of a Sn, Sb or Ge, and counted that as its own site."]}], "note_on_the_runs": "A run of rough relaxations has up to four, with the time of all and the steps of the longest.", "run_times": ["rough r²SCAN relaxations of a search, in our DFT code, 11 runs (144 atoms): 248 to 801 s each on 4 vCPUs (AMD EPYC, Intel Xeon).", "rough r²SCAN bands, with their saddles and descents, in our DFT code, 55 runs (144 atoms): 165 to 3,721 s each on 4 vCPUs (AMD EPYC, Intel Xeon).", "r²SCAN saddle search and single point, in our DFT code, 4 runs (144 atoms): 158 to 633 s each on 8 vCPUs (AMD EPYC, Intel Xeon).", "single points in HSE06, DD-PBE0, HISS, with the search for lower states, in our DFT code, 6 runs (144 atoms): 37 to 59 s each on one H100.", "HSE06 saddle search and single point, in our DFT code, 3 runs (144 atoms): 26 to 73 s each on one H100.", "r²SCAN relaxation and single point, in our DFT code, 3 runs (144 atoms): 168 to 516 s each on 8 vCPUs (Intel Xeon).", "HSE06 relaxation and single point, in our DFT code, 3 runs (144 atoms): 20 to 22 s each on one H100.", "the whole cell's rough r²SCAN force constants, by finite differences, in our DFT code, 6 runs (144 atoms): 134 to 181 s each on one H100.", "single points in r²SCAN, HSE06, DD-PBE0, HISS, with the search for lower states, in our DFT code, 4 runs (144 atoms): 36 to 42 s each on one H100."]}